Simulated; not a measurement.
{"formula": "Ti4NbMn", "space_group": "C2/m", "property": "plasma frequency and Fermi velocity", "method": {"name": "r²SCAN", "program": "The DFT code and BoltzTraP2 26.3.1", "known_error": "In our tests on 28 metals, its plasma frequencies missed the measured ones by 13% in the median and were mostly too high, most of all in the magnets Fe and FeSn, at 1.7 and 2.6 times the measured."}, "notes": ["BoltzTraP2 interpolated the bands from 12664 irreducible k-points. The sums over the Fermi surface are at 300 K, without spin–orbit coupling. The plasma frequency is Drude's, unscreened. All electrons are taken to have one mean free path λ, which isn't calculated. Correlations that make electrons heavier are left out."], "structure": {"cell": {"a": 9.399, "b": 4.455, "c": 5.493, "beta": 124.09}, "sites": [["Ti", "4i", 0.2971, 0, 0.6577], ["Ti", "4i", 0.3516, 0, 0.1955], ["Nb", "2a", 0, 0, 0], ["Mn", "2c", 0, 0, 0.5]], "relaxed_in": "r²SCAN", "starting_structure": "a guess, made by putting other elements into a known structure and scaling its cell"}, "values": {"plasma_frequency_eV": 2.97, "rms_fermi_velocity_1e5_m_per_s": 2.63, "resistivity_times_mean_free_path_1e-16_ohm_m2": 16.2, "lowest_plasma_frequency_eV": 2.71, "highest_plasma_frequency_eV": 3.14, "resistivity_times_mean_free_path_along_best_axis_1e-16_ohm_m2": 14.3, "resistivity_times_mean_free_path_along_worst_axis_1e-16_ohm_m2": 20.8}, "ground_state": {"method": "r²SCAN", "program": "dft", "energy_above_hull_meV_per_atom": 52, "magnetic_order": "none"}, "notes_on_the_results": {"notes": ["The plasma frequency is 3.14 eV at 8° from c, 3.05 along b and 2.71 at 8° from the normal to the bc plane, with a root mean square of 2.97. On their own k-mesh, these sums have 0.77 states per eV and atom at the Fermi level.", "The resistivity times λ is 14.3 × 10⁻¹⁶ Ω m² along b, 14.7 at 11° from c and 20.8 at 11° from the normal to the bc plane, with a harmonic mean of 16.2."]}, "run_times": {"this_property": ["r²SCAN single point with band energies (6 atoms, 480 k-points, bands at 241 k-points): 18 s on 4 vCPUs (AMD EPYC).", "r²SCAN single point with band energies, 14 runs (6 atoms, 480 k-points): from 9 s (bands at 320 k-points) to 42 s (bands at 2,143 k-points) on 16 vCPUs (AMD EPYC), summing to 4.4 min.", "BoltzTraP2, band interpolation and Boltzmann transport, 3 runs (6 atoms, 7 bands): from 4 s (241 irreducible k-points) to 12 s (1,598 irreducible k-points) on 4 vCPUs (Intel Xeon), summing to 21 s.", "BoltzTraP2, band interpolation and Boltzmann transport, 2 runs (6 atoms, 7 bands): 57 s (4,286 irreducible k-points) and 7.1 min (12,664 irreducible k-points) on 32 vCPUs (AMD EPYC).", "Together these used 5.5 vCPU-hours."]}}